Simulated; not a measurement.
{"formula": "BaCa6V4O17", "space_group": "R-3m", "property": "orbital make-up of the electronic states", "method": {"name": "r²SCAN, with Löwdin's projections of the states", "program": "our DFT code", "known_error": "In our tests on 61 crystals, our DFT code and VASP agreed within 0.05 eV on a centre and 1 point on a share nine times in ten, but another choice of orbitals often changes a share by 10 to 60% of itself, and typically moves a centre by 0.1 eV, or by 0.3 for an early metal's d and 0.7 for a metal's p."}, "notes": ["Our DFT code projects the states on free atoms' orbitals, made orthogonal by Löwdin's method, and our own script averages over energy, so counts and shares are approximate.", "A shell's centre is the mean energy of the middle 80% of its filled states, over all its element's atoms, and its marks are the means around their 10% and 90% points. Its count includes its share of the bonds, so a formally empty shell has one too.", "What a shell has below the lowest energy that is counted, as in the 2s bands of N, O and F, is left out, so its count can be short.", "Energies are from the valence-band top, and states are counted down to −12 eV, or −17 for Ba 5p. A shell may have gaps between its marks, so its centre is a mean and needn't be a level. Weight in a distant band can pull a mark far out, and the centre too.", "The shares of the highest filled and the lowest empty state are means over any states that are degenerate with them. Those within 0.3 eV can differ, since a flatter band nearby can outweigh that state.", "The rest of the states lies in shells that aren't named, such as most elements' outer s, or in no orbital, as between the atoms. Most metals' empty p shells aren't projected on, so their neighbours' counts and shares take in part of that weight.", "The empty d shells of Ba and Ca are projected on for the shares, and not for the counts.", "The d shells of Ba and Ca are wide enough to take in part of the neighbours' states, so their weight in the filled states can be too high.", "These states are calculated without spin–orbit coupling, which would split Ba 5p.", "The remaining notes are on the crystal's structure and ground state.", "In our tests on thirteen oxides of pentavalent V, the gap in r²SCAN was from 13% narrower than the measured one to 30% wider, and more often wider."], "values": {"filled_shells": {"Ba 5p": {"electrons_per_atom": 5.9, "centre_eV": -11.43, "lower_mark_eV": -11.6, "upper_mark_eV": -11.2}, "V 3d": {"electrons_per_atom": 3.0, "centre_eV": -4.14, "lower_mark_eV": -4.8, "upper_mark_eV": -3.2}, "O 2p": {"electrons_per_atom": 5.0, "centre_eV": -2.95, "lower_mark_eV": -4.6, "upper_mark_eV": -1.1}}, "shares_within_0.3_eV_of_the_valence_band_top_percent": {"O 2p": 86, "Ca 3d": 8, "V 3d": 2, "the rest": 4}, "shares_within_0.3_eV_of_the_conduction_band_bottom_percent": {"V 3d": 69, "O 2p": 25, "Ca 3d": 3, "Ba 5d": 1, "the rest": 3}, "shares_of_the_highest_filled_state_percent": {"O 2p": 88, "Ca 3d": 7, "V 3d": 1, "the rest": 4}, "shares_of_the_lowest_empty_state_percent": {"V 3d": 69, "O 2p": 23, "Ca 3d": 3, "Ba 5d": 1, "the rest": 4}}, "structure": {"cell": {"a": 7.245, "c": 26.159}, "sites": [["Ba", "3a", 0, 0, 0], ["Ca", "18h", 0.1528, 0.8472, 0.4373], ["V", "6c", 0, 0, 0.1353], ["V", "6c", 0, 0, 0.3173], ["O", "3b", 0, 0, 0.5], ["O", "6c", 0, 0, 0.2009], ["O", "6c", 0, 0, 0.3842], ["O", "18h", 0.1256, 0.8744, 0.7074], ["O", "18h", 0.1287, 0.8713, 0.1159]], "relaxed_in": "r²SCAN", "starting_structure": "a guess, made by putting other elements into another crystal's structure, and relaxing or resizing it with learned potentials"}, "ground_state": {"method": "r²SCAN", "program": "our DFT code", "energy_above_hull_meV_per_atom": 0, "magnetic_order": "none"}, "notes_on_the_results": {"notes": ["The highest energy at which Ba 5p holds most of the states is −11.33 eV, and the next band begins 6.35 eV above that."]}, "run_times": {"this_property": ["Our DFT code, r²SCAN single point with density of states, 2 runs (28 atoms, 4×4×4 k-mesh, 9×9×9 k-mesh for the density of states): 29 to 35 s each on 16 vCPUs (AMD EPYC).", "Of these, the runs added for the analysis of the shells (methods run: r²SCAN) used 7.7 vCPU-minutes.", "Of these, the runs added for the analysis of the band edges (methods run: r²SCAN) used 9.3 vCPU-minutes.", "A calculation may also rest on runs that weren't added for it."]}}